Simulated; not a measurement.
{"formula": "Na3Cm2(BO3)3", "space_group": "Amm2", "property": "effective masses", "method": {"name": "r²SCAN without spin–orbit coupling or phonons, as the bare bands' conductivity masses, averaged over each edge's carriers at 300 K", "program": "The DFT code and BoltzTraP2 26.3.1"}, "notes": ["A carrier's mass is the harmonic mean over directions.", "The distance to the next band is the least at one k-point, among the states within 0.1 eV of the edge.", "The moments are held in their order, which a real crystal may have lost at 300 K. Another order, even of nearly the same energy, can halve or double a heavy mass.", "In reality an actinide's 5f bands are much changed by spin–orbit coupling and by correlation, which are left out, so the figures for any edge that is made of them are only a rough guide.", "The remaining notes are on the crystal's structure and ground state.", "Nearly all the compounds of Cm from which the hull is built are copies of like elements' compounds, so a missing competing phase is likelier than usual.", "The gap in r²SCAN is typically 20 to 30% too narrow, by our tests.", "With spin–orbit coupling a gap in r²SCAN is usually too narrow, so it needn't be nearer the real one than the gap without.", "r²SCAN can choose the wrong magnetic order, or give one to a crystal that really has none."], "caution": "Some of these results are doubtful; see the notes after them.", "values": {"electron_mass_mₑ": 0.56, "electron_masses_by_direction_mₑ": {"along c": 0.51, "along a": 0.53, "along b": 0.66}, "electron_density_of_states_mass_mₑ": 0.55, "effective_density_of_conduction_states_at_300_K_per_cm3": 1e+19, "conduction_bottom_at": "Γ", "distance_to_the_next_conduction_band_of_its_spin_eV": 0.62, "hole_mass_mₑ": 3.7, "hole_masses_by_direction_mₑ": {"along a": 1.4, "along c": 15, "along b": 23}, "hole_density_of_states_mass_mₑ": 5.4, "effective_density_of_valence_states_at_300_K_per_cm3": 3.2e+20, "valence_top_at": "Γ", "distance_to_the_next_valence_band_of_its_spin_eV": 0.26}, "structure": {"cell": {"a": 5.104, "b": 11.181, "c": 7.043}, "sites": [["Na", "2a", 0, 0, 0], ["Na", "2a", 0, 0, 0.4307], ["Na", "2b", 0.5, 0, 0.6808], ["Cm", "4e", 0.5, 0.2115, 0.3123], ["B", "2b", 0.5, 0, 0.089], ["B", "4d", 0, 0.2187, 0.6361], ["O", "2b", 0.5, 0, 0.2864], ["O", "4d", 0, 0.1688, 0.2155], ["O", "4e", 0.5, 0.1063, 0.9941], ["O", "8f", 0.2348, 0.161, 0.6033]], "relaxed_in": "r²SCAN", "starting_structure": "a guess, made by putting other elements into another crystal's structure, with its cell estimated from like compounds, by learned potentials and a fit to DFT's volumes"}, "ground_state": {"method": "r²SCAN", "program": "dft", "energy_above_hull_meV_per_atom": 0, "magnetic_order": "antiferromagnetic"}, "notes_on_the_results": {"on_the_method": {"known_error": "We have no test on magnets or on bands as narrow as its holes', whose masses depend strongly on the functional, and whose real carriers often hop as small polarons."}}, "run_times": {"this_property": ["r²SCAN single point with band energies, 5 runs (17 atoms, 192 k-points, spin-polarised): from 96 s (bands at 86 k-points) to 3.1 min (bands at 280 k-points) on 16 vCPUs (Intel Xeon), summing to 9.9 min.", "BoltzTraP2, band interpolation and Boltzmann transport (17 atoms, 6 bands, 466 irreducible k-points): 6 s on 4 vCPUs (Intel Xeon).", "Together these used 2.7 vCPU-hours."]}}